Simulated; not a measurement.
{"series": "Pairs of N on a site of O with a defect on a site of La in hexagonal La2O3, at the charge +2", "what_changes": "the partner", "about": "These values are gathered from the members' own records, and the series may have further members that aren't given here. A pair of members is compared in the methods that have both. The methods disagree on it if two put it in opposite orders, each by more than any stated margin, and it's otherwise too close to tell if one is within that margin. Signs are counted likewise. A percentage is null where the mean size is within the margin. Agreement between methods doesn't show that they're right.", "quantities": [{"quantity": "the relaxation volume with the Fermi level tied to the conduction band's edge, in Å³", "methods_and_checks": ["Plane-wave PAW DFT, from supercells' stresses, with each method on its own lattice. Against measurements, and as a share of their mean size, HSE06 missed the volumes of 12 dopants in Si, Ge, GaAs and diamond by 20% on average, the pressure shifts of 16 levels in Si, Ge, GaAs and InP by 19%, and the traceless dipoles of 6 defects in Si and diamond by 26%, with every clear sign right. Most of those levels' shifts are largely the band's own. No other host was checked, and so no oxide or nitride."], "members": [{"member": "Al on a site of La", "HSE06": 2.2, "DD-r²SCAN": 0.2, "r²SCAN": 0.3}, {"member": "Ge on a site of La", "HSE06": 2.6, "DD-r²SCAN": 0.4, "r²SCAN": 1.1}, {"member": "Si on a site of La", "HSE06": -0.6, "DD-r²SCAN": -2.8, "r²SCAN": -2.4}, {"member": "a vacancy of La", "HSE06": 10.9, "DD-r²SCAN": 7.9, "r²SCAN": 7.8}], "agreement": {"margin": 0.7, "all methods": {"on_each_member's_sign": {"agree": 1, "disagree": 0, "too_close_to_tell": 3}, "on_each_pair's_order": {"agree": 5, "disagree": 0, "too_close_to_tell": 1}}, "DD-r²SCAN against HSE06": {"on_each_member's_sign": {"agree": 1, "disagree": 0, "too_close_to_tell": 3}, "on_each_pair's_order": {"agree": 5, "disagree": 0, "too_close_to_tell": 1}, "mean_difference": -2.35, "mean_absolute_difference_as_percent_of_the_mean_size": 57.7, "mean_absolute_difference_in_changes_between_members_as_percent_of_their_mean_size": 8.6}, "r²SCAN against HSE06": {"on_each_member's_sign": {"agree": 2, "disagree": 0, "too_close_to_tell": 2}, "on_each_pair's_order": {"agree": 5, "disagree": 0, "too_close_to_tell": 1}, "mean_difference": -2.08, "mean_absolute_difference_as_percent_of_the_mean_size": 50.9, "mean_absolute_difference_in_changes_between_members_as_percent_of_their_mean_size": 14.0}}}]}